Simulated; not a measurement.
{"material": "P-6m2 WN(0001) on P6₃22 BaAl₂O₄(0001)", "family": "metals on semiconductors and insulators", "design": {"substrate": "BaAl2O4", "film": "WN", "fit": 1}, "method": "One abrupt interface between two stoichiometric slabs in vacuum, at 0 K, with the film strained to the substrate. Indices are on the axes of each space group's standard setting. Each crystal was relaxed beforehand in r²SCAN+rVV10 in VASP. The learned potential PET-MAD ranked its faces and endings, and with D3 chose the arrangement, and but for magnetic metals and some other magnets set the film's thinning and inner displacements and each slab's far face, which DFT holds as they are. r²SCAN+rVV10 in our DFT code (PAW, 480 eV, dipole correction) relaxed up to 6 Å on each side of the interface, and the same atoms of each slab alone, for up to three pairs of endings. The values are those of the pair with the highest work of separation less the cost of its two cuts, which is the potential's less what the bare slabs gain in DFT. Band edges are those of the unstrained bulk crystals in HSE06, plus any spin–orbit shift from r²SCAN in VASP, lined up by the atoms' potentials in each slab's middle, and followed to the interface along any field there.", "check_against_measurements": {"summary": "The barriers were compared with published measurements on 249 pairs, whatever face was measured and with a pair's two barriers related by its measured gap, and were 0.45 eV off for electrons and 0.53 for holes (root mean square), with the largest misses on wide gaps. Their differences between two substrates under one metal beat predicting none, though for electrons only narrowly without the gaps of over 5 eV, but those between two metals on one substrate didn't: they were 0.44 eV off against 0.38, though 70% of those measured at 0.2 eV or more had the right sign. The works were compared with those of 62 pairs, mostly from liquid drops on ceramics or glass and then raised by 28% (the median by which the solid metals' calculated surface energies exceed their liquids' measured surface tensions), and were 0.76 J/m² too high on average, most of all on nitrides, SiC and diamond, and their differences were worse than predicting none (1.04 against 0.54 J/m²). The dipole is unchecked. Where two metals' barriers were calculated to differ by 0.65 eV or more, the measured difference was typically a third of that, so a ranking of metals is the calculation's, and may not hold in real contacts. The 25 electron barriers that were calculated at 0.6 eV or less, with 1.5 eV or more for holes, were 0.5 eV too low on average. About a fifth of the library was added after this comparison: most of its magnets, ordered alloys and semimetals, every crystal of over 24 atoms, and those with Pr, Nd or a noble gas. Eleven electron barriers with those metals, seven of them Cr's, were then 0.77 eV off, or 0.43 without Cr on BN, which was 2.2 eV too low. Three more were stopped unfinished.", "properties": {"electron barrier": {"bar": "missed, with an error in a change of substrate of 0.63 eV, against a bar of 0.40 and 1.31 for predicting no change", "least_change_taken_as_resolved": "0.65 eV"}, "hole barrier": {"bar": "missed, with an error in a change of substrate of 0.80 eV, against a bar of 0.40 and 1.71 for predicting no change", "least_change_taken_as_resolved": "0.8 eV"}}, "failed": {"a barrier's change between two metals on one substrate": "an error of 0.44 eV, against a bar of 0.40 and 0.38 for predicting no change", "work of separation": "an error in a change of 1.04 J/m², against a bar of 0.45 and 0.54 for predicting no change"}}, "known_limit": "Against measurements of liquid metals on crystals with a gap, this method's works of separation did worse than predicting no change. They are those of ideal, clean faces, and can be many times the measured ones, above all on diamond, SiC and nitrides.", "warnings": ["Nothing tests how far the two crystals would react in time, or whether this interface could be grown. Other faces, endings or oxygen contents can give very different values."], "caution": "Some of these results are doubtful; see the notes after them.", "substrate": {"formula": "BaAl2O4", "space_group": "P6_322", "lattice_lengths_A": [5.183, 5.183, 8.867], "face": "(0001)", "cells_in_the_ending": 1, "outer_planes_before_relaxing": "Al, O₃ at 0.5 Å, Al at 1.0 Å, BaO at 2.7 Å", "on_the_relaxed_bare_face": "each element's outermost atom lies at a depth of 0.0 Å for Al, 0.2 Å for O and 2.4 Å for Ba", "hse06_gap_eV": 5.63, "r2scan_rvv10_gap_without_spin_orbit_coupling_eV": 4.43, "spin_orbit_coupling_included": true, "bare_ionisation_energy_eV": 7.17, "bare_electron_affinity_eV": 1.54}, "film": {"formula": "WN", "space_group": "P-6m2", "lattice_lengths_A": [2.845, 2.845, 2.888], "face": "(0001)", "cells_in_the_ending": 1, "outer_planes_before_relaxing": "W, N at 1.4 Å, W at 2.9 Å", "on_the_relaxed_bare_face": "each element's outermost atom lies at a depth of 0.0 Å for W and 1.4 Å for N", "note": "The lattice lengths are the unstrained crystal's, and the bare levels the strained film's.", "bare_work_function_eV": 5.24}, "fit": "13 cells of WN(0001) on 4 of BaAl₂O₄(0001), with [2-750] along [11-20], in 93.1 Å² and 244 atoms; the film is strained by +1.1% and +1.1% in the plane and −0.7% along its normal", "values": {"electron_barrier_eV": 1.44, "hole_barrier_eV": 4.19, "work_of_separation_J_per_m2": 2.55, "shortest_distance_across_A": 2.07, "interface_dipole_eV": 2.26}, "standard_errors": {}, "definitions": {"electron_barrier_eV": "The substrate's conduction edge less the Fermi level.", "hole_barrier_eV": "The Fermi level less the substrate's valence edge.", "work_of_separation_J_per_m2": "The energy to part the interface into two relaxed slabs, with the film still strained.", "shortest_distance_across_A": "The shortest distance between an atom of the substrate and one of the film.", "interface_dipole_eV": "How far joining raises the film's levels against the substrate's, from where a common vacuum level puts them."}, "search": ["the learned potential PET-MAD, with D3's dispersion, relaxed 128 placings of 4 pairs of endings, and has a work of separation of 2.17 J/m² for this one", "BaAl₂O₄ ends, before relaxing and in one cell of its face, in Al, O₃ at 0.5 Å, Al at 1.0 Å, BaO at 2.7 Å", "WN ends, before relaxing and in one cell of its face, in W, N at 1.4 Å, W at 2.9 Å"], "other_endings": ["in the same DFT with BaAl₂O₄ ending in BaO, Al at 1.7 Å, O₃ at 2.2 Å, Al at 2.7 Å, which ranks 0.74 J/m² behind: electron barrier 1.00 eV, hole barrier 4.63 eV, dipole +3.81 eV and work of separation 1.80 J/m², with a bare ionisation energy of 6.06 eV for BaAl₂O₄ and W–O nearest across (its joined cell's furthest atom, of W, moved 1.19 Å; less sure, for the start of a reaction or of mixing)", "in the same DFT with WN ending in N, W at 1.4 Å, N at 2.9 Å, which ranks 1.79 J/m² behind: electron barrier 4.81 eV, hole barrier 0.82 eV, dipole +0.70 eV and work of separation 0.74 J/m², with a bare work function of 7.05 eV for WN and N–Al nearest across (its joined cell's furthest atom, of N, moved 0.33 Å; less sure, for a field in a slab)"], "bonding": "shortest distance across 2.07 Å (W–O, the film's atom first); contacts within 1.17 times their covalent radii and 0.7 Å of both atoms' shortest: W–O 9.7 per nm² at 2.07–2.35 Å, W–Al 9.7 per nm² at 2.57–2.84 Å", "structure": {"cell_A": [[10.367, 0.0, 0.0], [-5.183, 8.978, 0.0], [0.0, 0.0, 46.08]], "symbols": "Ba O Al O O O Al Ba O Al O O O Al Ba O Al O O O Al Ba O Al O O O Al Ba O Al O O O Al Ba O Al O O O Al Ba O Al O O O Al Ba O Al O O O Al Ba O Al O O O Al Ba O Al O O O Al Ba O Al O O O Al Ba O Al O O O Al Ba O Al O O O Al Ba O Al O O O Al Ba O Al O O O Al Ba O Al O O O Al Ba O Al O O O Al Ba O Al O O O Al Ba O Al O O O Al Ba O Al O O O Al N W N W N W N W N W N W N W N W N W N W N W N W N W N W N W N W N W N W N W N W N W N W N W N W N W N W N W N W N W N W N W N W N W N W N W N W N W N W N W N W N W N W N W N W N W N W N W N W N W N W N W N W", "substrate_atoms": 140, "positions_from_the_learned_potential_A": [[5.18, 8.98, 7.22], [2.6, 1.5, 6.96], [2.59, 1.5, 8.69], [8.68, 2.91, 9.27], [0.91, 1.58, 9.27], [0.77, 4.5, 9.28], [-0.0, 2.99, 9.75], [10.37, 0.0, 11.49], [0.0, 2.99, 11.49], [-0.0, 2.99, 13.23], [-0.77, 4.49, 13.71], [-0.91, 1.58, 13.71], [1.68, 2.91, 13.71], [2.59, 1.5, 14.19], [0.0, 0.0, 15.93], [2.59, 1.5, 15.93], [2.59, 1.5, 17.67], [-1.68, 2.91, 18.14], [0.91, 1.58, 18.14], [0.77, 4.49, 18.14], [-0.0, 2.99, 18.62], [0.0, 0.0, 20.36], [-0.0, 2.99, 20.36], [-0.0, 2.99, 22.1], [-0.77, 4.49, 22.58], [-0.91, 1.58, 22.58], [1.68, 2.91, 22.58], [2.59, 1.5, 23.08], [-5.1, 8.9, 24.64], [2.59, 1.5, 24.85], [2.59, 1.5, 26.61], [-0.71, 2.58, 26.07], [1.99, 3.06, 27.14], [0.13, 5.06, 27.28], [0.23, 3.32, 27.32], [7.77, 4.49, 7.22], [0.01, 5.98, 6.96], [-0.0, 5.99, 8.69], [6.09, 7.4, 9.27], [-1.68, 6.07, 9.27], [3.36, 0.01, 9.28], [-2.59, 7.48, 9.75], [7.77, 4.49, 11.49], [-2.59, 7.48, 11.49], [-2.59, 7.48, 13.23], [1.82, 0.0, 13.71], [-3.5, 6.07, 13.71], [-0.91, 7.4, 13.71], [-0.0, 5.99, 14.19], [-2.59, 4.49, 15.93], [-0.0, 5.99, 15.93], [-0.0, 5.99, 17.67], [-4.27, 7.4, 18.14], [-1.68, 6.07, 18.14], [-1.82, 8.98, 18.14], [-2.59, 7.48, 18.62], [-2.59, 4.49, 20.36], [-2.59, 7.48, 20.36], [-2.59, 7.48, 22.1], [1.82, 0.0, 22.58], [-3.5, 6.07, 22.58], [-0.91, 7.4, 22.58], [0.01, 6.0, 23.07], [-2.59, 4.49, 24.7], [0.2, 6.04, 24.81], [-0.25, 6.52, 26.44], [5.93, 6.56, 27.27], [-1.87, 7.09, 26.07], [1.53, 0.2, 27.14], [-2.98, 7.53, 27.32], [-0.0, 8.98, 7.22], [7.78, 1.5, 6.96], [7.78, 1.5, 8.69], [3.5, 2.91, 9.27], [6.1, 1.58, 9.27], [5.95, 4.5, 9.28], [5.18, 2.99, 9.75], [5.18, 0.0, 11.49], [5.18, 2.99, 11.49], [5.18, 2.99, 13.23], [4.41, 4.49, 13.71], [4.27, 1.58, 13.71], [6.86, 2.91, 13.71], [7.78, 1.5, 14.19], [5.18, 0.0, 15.93], [7.78, 1.5, 15.93], [7.78, 1.5, 17.67], [3.5, 2.91, 18.14], [6.09, 1.58, 18.14], [5.95, 4.49, 18.14], [5.18, 2.99, 18.62], [5.18, 0.0, 20.36], [5.18, 2.99, 20.36], [5.18, 2.99, 22.1], [4.41, 4.49, 22.58], [4.27, 1.58, 22.58], [6.86, 2.91, 22.58], [7.79, 1.48, 23.07], [5.21, 0.12, 24.65], [7.72, 1.29, 24.81], [8.36, 1.45, 26.45], [4.24, 1.23, 27.14], [6.9, 1.85, 27.27], [5.16, 3.81, 26.07], [5.34, 2.63, 27.32], [2.59, 4.49, 7.22], [5.19, 5.98, 6.96], [5.18, 5.99, 8.69], [0.9, 7.4, 9.27], [3.51, 6.07, 9.27], [8.54, 0.01, 9.28], [2.59, 7.48, 9.75], [2.59, 4.49, 11.49], [2.59, 7.48, 11.49], [2.59, 7.48, 13.23], [1.82, 8.98, 13.71], [1.68, 6.07, 13.71], [4.27, 7.4, 13.71], [5.18, 5.99, 14.19], [2.59, 4.49, 15.93], [5.18, 5.99, 15.93], [5.18, 5.99, 17.67], [0.91, 7.4, 18.14], [3.5, 6.07, 18.14], [3.36, 8.98, 18.14], [2.59, 7.48, 18.62], [2.59, 4.49, 20.36], [2.59, 7.48, 20.36], [2.59, 7.48, 22.1], [1.82, 8.98, 22.58], [1.68, 6.07, 22.58], [4.27, 7.4, 22.58], [5.17, 5.98, 23.07], [2.48, 4.46, 24.64], [5.03, 6.13, 24.81], [4.85, 5.5, 26.45], [0.89, 7.77, 26.99], [3.19, 5.87, 27.0], [3.69, 8.81, 26.99], [2.59, 7.48, 27.28], [4.17, 7.02, 39.12], [3.77, 8.63, 38.0], [4.17, 7.02, 36.46], [3.77, 8.63, 35.1], [4.16, 7.02, 33.69], [3.77, 8.6, 32.22], [4.18, 7.01, 30.78], [3.8, 8.69, 29.34], [1.38, 6.33, 39.12], [0.98, 7.94, 38.0], [1.38, 6.33, 36.46], [0.98, 7.94, 35.1], [1.4, 6.34, 33.69], [1.02, 7.95, 32.22], [1.38, 6.34, 30.79], [0.94, 7.92, 29.34], [3.37, 4.26, 39.12], [2.98, 5.87, 38.0], [3.38, 4.26, 36.46], [2.98, 5.87, 35.1], [3.38, 4.26, 33.68], [2.97, 5.89, 32.22], [3.3, 4.27, 30.85], [3.05, 5.83, 29.33], [-1.41, 5.64, 39.12], [-1.81, 7.25, 38.0], [-1.41, 5.64, 36.46], [-1.81, 7.25, 35.1], [-1.41, 5.64, 33.7], [-1.79, 7.26, 32.25], [-1.32, 5.6, 30.95], [-1.75, 7.22, 29.56], [0.58, 3.57, 39.12], [0.19, 5.18, 38.0], [0.58, 3.57, 36.46], [0.19, 5.18, 35.1], [0.59, 3.55, 33.7], [0.24, 5.18, 32.27], [0.63, 3.59, 30.87], [0.14, 5.18, 29.37], [2.58, 1.5, 39.12], [2.18, 3.11, 38.0], [2.58, 1.49, 36.46], [2.18, 3.1, 35.1], [2.58, 1.49, 33.69], [2.18, 3.09, 32.25], [2.59, 1.49, 30.8], [2.17, 3.12, 29.35], [6.16, 4.95, 39.12], [5.77, 6.56, 38.0], [6.17, 4.95, 36.46], [5.77, 6.56, 35.1], [6.16, 4.94, 33.7], [5.75, 6.6, 32.27], [6.18, 5.03, 30.95], [5.82, 6.51, 29.37], [8.16, 2.88, 39.12], [7.76, 4.49, 38.0], [8.16, 2.87, 36.46], [7.76, 4.49, 35.1], [8.17, 2.87, 33.7], [7.77, 4.49, 32.27], [8.09, 2.83, 30.94], [-2.59, 4.49, 29.57], [-0.21, 0.81, 39.12], [-0.61, 2.42, 38.0], [-0.21, 0.8, 36.46], [-0.61, 2.41, 35.1], [-0.21, 0.8, 33.69], [-0.6, 2.41, 32.25], [-0.18, 0.72, 30.85], [-0.65, 2.39, 29.56], [-3.4, 7.71, 39.12], [1.38, 0.34, 38.0], [-3.4, 7.71, 36.46], [1.38, 0.34, 35.1], [-3.39, 7.72, 33.7], [1.41, 0.35, 32.25], [-3.43, 7.73, 30.87], [1.39, 0.33, 29.35], [5.37, 2.19, 39.12], [4.97, 3.8, 38.0], [5.37, 2.18, 36.46], [4.97, 3.79, 35.1], [5.36, 2.19, 33.7], [4.97, 3.8, 32.25], [5.38, 2.15, 30.87], [4.99, 3.86, 29.56], [7.36, 0.12, 39.12], [6.96, 1.73, 38.0], [7.36, 0.11, 36.46], [6.96, 1.72, 35.1], [7.37, 0.1, 33.69], [6.95, 1.69, 32.27], [7.38, 0.11, 30.78], [7.0, 1.78, 29.37], [-0.61, 8.4, 39.12], [4.17, 1.04, 38.0], [-0.61, 8.4, 36.46], [4.17, 1.03, 35.1], [-0.6, 8.4, 33.69], [4.17, 1.05, 32.25], [-0.55, 8.47, 30.85], [4.2, 1.04, 29.35]], "relaxed_positions_A": [[5.18, 8.98, 7.22], [2.6, 1.5, 6.96], [2.59, 1.5, 8.69], [8.68, 2.91, 9.27], [0.91, 1.58, 9.27], [0.77, 4.5, 9.28], [-0.0, 2.99, 9.75], [10.37, 0.0, 11.49], [0.0, 2.99, 11.49], [0.0, 2.99, 13.23], [-0.77, 4.49, 13.71], [-0.91, 1.58, 13.71], [1.68, 2.91, 13.71], [2.59, 1.5, 14.19], [0.0, 0.0, 15.93], [2.59, 1.5, 15.93], [2.59, 1.5, 17.67], [-1.68, 2.91, 18.14], [0.91, 1.58, 18.14], [0.77, 4.49, 18.14], [0.0, 2.99, 18.62], [0.0, 0.0, 20.36], [0.0, 2.99, 20.36], [0.0, 2.99, 22.1], [-0.77, 4.49, 22.58], [-0.91, 1.58, 22.58], [1.68, 2.91, 22.58], [2.59, 1.5, 23.08], [-5.08, 8.89, 24.69], [2.59, 1.5, 24.85], [2.59, 1.5, 26.61], [-0.7, 2.56, 25.99], [1.98, 3.05, 27.15], [0.09, 5.03, 27.28], [0.18, 3.26, 27.32], [7.77, 4.49, 7.22], [0.01, 5.98, 6.96], [0.0, 5.99, 8.69], [6.09, 7.4, 9.27], [-1.68, 6.07, 9.27], [3.36, 0.01, 9.28], [-2.59, 7.48, 9.75], [7.77, 4.49, 11.49], [-2.59, 7.48, 11.49], [-2.59, 7.48, 13.23], [1.82, 0.0, 13.71], [-3.5, 6.07, 13.71], [-0.91, 7.4, 13.71], [0.0, 5.99, 14.19], [-2.59, 4.49, 15.93], [0.0, 5.99, 15.93], [0.0, 5.99, 17.67], [-4.27, 7.4, 18.14], [-1.68, 6.07, 18.14], [-1.82, 8.98, 18.14], [-2.59, 7.48, 18.62], [-2.59, 4.49, 20.36], [-2.59, 7.48, 20.36], [-2.59, 7.48, 22.1], [1.82, 0.0, 22.58], [-3.5, 6.07, 22.58], [-0.91, 7.4, 22.58], [0.01, 6.0, 23.08], [-2.59, 4.49, 24.73], [0.22, 6.02, 24.81], [-0.27, 6.5, 26.44], [5.96, 6.55, 27.28], [-1.87, 7.09, 25.99], [1.55, 0.19, 27.15], [-2.92, 7.51, 27.32], [-0.0, 8.98, 7.22], [7.78, 1.5, 6.96], [7.78, 1.5, 8.69], [3.5, 2.91, 9.27], [6.1, 1.58, 9.27], [5.95, 4.5, 9.28], [5.18, 2.99, 9.75], [5.18, 0.0, 11.49], [5.18, 2.99, 11.49], [5.18, 2.99, 13.23], [4.41, 4.49, 13.71], [4.27, 1.58, 13.71], [6.86, 2.91, 13.71], [7.78, 1.5, 14.19], [5.18, 0.0, 15.93], [7.78, 1.5, 15.93], [7.78, 1.5, 17.67], [3.5, 2.91, 18.14], [6.09, 1.58, 18.14], [5.95, 4.49, 18.14], [5.18, 2.99, 18.62], [5.18, 0.0, 20.36], [5.18, 2.99, 20.36], [5.18, 2.99, 22.1], [4.41, 4.49, 22.58], [4.27, 1.58, 22.58], [6.86, 2.91, 22.58], [7.78, 1.48, 23.08], [5.2, 0.14, 24.69], [7.69, 1.28, 24.81], [8.35, 1.47, 26.44], [4.24, 1.25, 27.15], [6.9, 1.89, 27.28], [5.16, 3.82, 25.99], [5.33, 2.7, 27.32], [2.59, 4.49, 7.22], [5.19, 5.98, 6.96], [5.18, 5.99, 8.69], [0.9, 7.4, 9.27], [3.51, 6.07, 9.27], [8.54, 0.01, 9.28], [2.59, 7.48, 9.75], [2.59, 4.49, 11.49], [2.59, 7.48, 11.49], [2.59, 7.48, 13.23], [1.82, 8.98, 13.71], [1.68, 6.07, 13.71], [4.27, 7.4, 13.71], [5.18, 5.99, 14.19], [2.59, 4.49, 15.93], [5.18, 5.99, 15.93], [5.18, 5.99, 17.67], [0.91, 7.4, 18.14], [3.5, 6.07, 18.14], [3.36, 8.98, 18.14], [2.59, 7.48, 18.62], [2.59, 4.49, 20.36], [2.59, 7.48, 20.36], [2.59, 7.48, 22.1], [1.82, 8.98, 22.58], [1.68, 6.07, 22.58], [4.27, 7.4, 22.58], [5.16, 5.99, 23.08], [2.47, 4.44, 24.69], [5.04, 6.16, 24.81], [4.87, 5.5, 26.44], [0.88, 7.77, 26.96], [3.19, 5.86, 26.97], [3.69, 8.81, 26.97], [2.59, 7.48, 27.24], [4.19, 7.02, 39.11], [3.79, 8.63, 37.99], [4.19, 7.01, 36.45], [3.79, 8.62, 35.09], [4.17, 7.01, 33.68], [3.76, 8.59, 32.21], [4.16, 7.02, 30.72], [3.8, 8.68, 29.31], [1.4, 6.33, 39.11], [1.0, 7.94, 37.99], [1.4, 6.32, 36.45], [1.0, 7.93, 35.09], [1.4, 6.34, 33.68], [1.05, 7.94, 32.2], [1.39, 6.35, 30.7], [0.95, 7.94, 29.3], [3.39, 4.25, 39.11], [2.99, 5.86, 37.99], [3.39, 4.25, 36.45], [2.99, 5.86, 35.09], [3.4, 4.25, 33.69], [2.95, 5.91, 32.21], [3.3, 4.28, 30.83], [3.01, 5.84, 29.31], [-1.39, 5.63, 39.11], [-1.79, 7.24, 37.99], [-1.39, 5.63, 36.45], [-1.79, 7.24, 35.09], [-1.4, 5.64, 33.69], [-1.79, 7.27, 32.22], [-1.3, 5.58, 30.91], [-1.76, 7.22, 29.59], [0.6, 3.56, 39.11], [0.2, 5.17, 37.99], [0.6, 3.56, 36.45], [0.2, 5.17, 35.09], [0.58, 3.55, 33.66], [0.25, 5.17, 32.26], [0.67, 3.63, 30.79], [0.17, 5.18, 29.34], [2.59, 1.49, 39.11], [2.2, 3.1, 37.99], [2.6, 1.49, 36.45], [2.2, 3.1, 35.09], [2.59, 1.49, 33.68], [2.18, 3.09, 32.24], [2.59, 1.5, 30.81], [2.18, 3.13, 29.33], [6.18, 4.94, 39.11], [5.78, 6.55, 37.99], [6.18, 4.94, 36.45], [5.78, 6.55, 35.09], [6.17, 4.94, 33.69], [5.76, 6.61, 32.26], [6.19, 5.07, 30.92], [5.79, 6.55, 29.35], [8.18, 2.87, 39.11], [7.78, 4.48, 37.99], [8.18, 2.87, 36.45], [7.78, 4.48, 35.09], [8.19, 2.87, 33.69], [7.76, 4.48, 32.27], [8.08, 2.82, 30.93], [-2.59, 4.49, 29.58], [-0.2, 0.8, 39.11], [-0.59, 2.41, 37.99], [-0.2, 0.8, 36.45], [-0.6, 2.41, 35.09], [-0.21, 0.8, 33.68], [-0.6, 2.39, 32.23], [-0.17, 0.72, 30.82], [-0.65, 2.4, 29.59], [-3.39, 7.71, 39.11], [1.4, 0.34, 37.99], [-3.39, 7.7, 36.45], [1.4, 0.34, 35.09], [-3.37, 7.71, 33.66], [1.41, 0.34, 32.24], [-3.47, 7.75, 30.8], [1.39, 0.33, 29.33], [5.38, 2.18, 39.11], [4.99, 3.79, 37.99], [5.39, 2.18, 36.45], [4.99, 3.79, 35.09], [5.37, 2.19, 33.65], [4.97, 3.8, 32.22], [5.39, 2.1, 30.8], [5.0, 3.85, 29.59], [7.38, 0.11, 39.11], [6.98, 1.72, 37.99], [7.38, 0.11, 36.45], [6.98, 1.72, 35.09], [7.38, 0.1, 33.68], [6.94, 1.68, 32.26], [7.38, 0.11, 30.71], [6.99, 1.75, 29.35], [-0.6, 8.4, 39.11], [4.19, 1.03, 37.99], [-0.59, 8.39, 36.45], [4.19, 1.03, 35.09], [-0.6, 8.38, 33.68], [4.17, 1.05, 32.24], [-0.54, 8.48, 30.82], [4.21, 1.04, 29.34]], "largest_force_eV_per_A": 0.036}, "notes_on_the_results": {"warnings": ["The joined cell has rearranged, moving an atom of O in BaAl₂O₄ by 1.8 Å, and another search could end elsewhere."]}, "run_times": ["structure search with the learned potential PET-MAD and D3 (244 atoms): 1,398 s on 16 vCPUs (AMD EPYC).", "r²SCAN+rVV10 potentials and edges of a bulk crystal in our DFT code (14 atoms): 6 s on 16 vCPUs (AMD EPYC).", "HSE06 band edges of a bulk crystal in our DFT code (14 atoms): 11 s on 16 vCPUs (AMD EPYC).", "r²SCAN+rVV10 relaxation of a slab in our DFT code, 6 runs (104 to 244 atoms): 70 to 1,255 s each on 16 vCPUs (AMD EPYC, Intel Xeon).", "r²SCAN+rVV10 single point of a slab in our DFT code, 3 runs (244 atoms): 299 to 503 s each on 60 vCPUs (AMD EPYC, Intel Xeon).", "r²SCAN+rVV10 single point of a slab in our DFT code, 4 runs (104 to 140 atoms): 94 to 149 s each on 16 vCPUs (AMD EPYC, Intel Xeon).", "r²SCAN+rVV10 relaxation of a slab in our DFT code (244 atoms): 2,614 s on 16 vCPUs (AMD EPYC)."]}